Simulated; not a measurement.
{"property": "how strain changes a point defect's energies", "host": "rutile GeO2", "formula": "GeO2", "defect": "Al on a site of Ge", "symbol": "Al_Ge", "method": "Plane-wave PAW DFT, in a supercell of 144 sites with one k-point away from Γ, Gaussian smearing of 0.01 eV and no symmetry, at 0 K and without vibrations, dispersion or spin–orbit coupling. Each charge starts from its own lowest site, structure and spin, which a search of many sites, rebonded shapes and random moves had found in r²SCAN and HSE06, without strain and with an older build. HSE06 relaxed the atoms to 0.005 eV/Å without strain, and to 0.01 at each strain of the series. DD-r²SCAN, r²SCAN and HSEsol each moved the atoms again, without strain. Each method has its own lattice and elastic constants, and its cutoff's middle is 510 eV in HSE06, 570 eV in DD-r²SCAN, 570 eV in r²SCAN and 570 eV in HSEsol. DD-r²SCAN is a dielectric-dependent global hybrid on r²SCAN, whose 24.9% of exact exchange is the inverse of r²SCAN's optical permittivity. G₀W₀ gives only the slope of the host's gap, on r²SCAN's orbitals and lattice and among 4×4×4 k-points, and warned that its gap or screening isn't converged. Each relaxed cell was searched for lower electronic states, with an open shell's net spin held. A strained one starts from the unstrained structure and magnetic order, so another form may come lower under strain. Dipoles come from the stress less the perfect supercell's, averaged over the defect's own symmetry. Charged formation energies have Kumagai and Oba's correction, with r²SCAN's static permittivity and its slope in the strain. Their dipoles take the band edge's own slope, in place of the program's estimated offset.", "known_error": "Against measurements, and as a share of their mean size, HSE06 missed the volumes of 12 dopants in Si, Ge, GaAs and diamond by 20% on average, the pressure shifts of 16 levels in Si, Ge, GaAs and InP by 19%, and the traceless dipoles of 6 defects in Si and diamond by 26%, with every clear sign right. Most of those levels' shifts are largely the band's own. No other host was checked, and so no oxide or nitride.", "definitions": "Strain and stress are positive in tension. The conventional cell's a lies along x and its b in the plane of x and y, and tensors are listed as xx, yy, zz, yz, xz and xy. The elastic dipole is minus the formation energy's slope in the strain, with the atoms' chemical potentials fixed. The relaxation volume is that energy's slope in the pressure, where 1 Å³ is 6.24 meV/GPa. It's the crystal's change of volume at a fixed number of sites. An atom's listed neighbours are only its nearest, and may leave out bonds that are over about a tenth longer. A charged defect's values depend on where its electrons go, and have the Fermi level tied to the valence band's top unless they name the conduction band. Where a strain splits either edge, dipoles and slopes take its mean, while the series takes the highest valence state and the lowest conduction one. Under biaxial strain the crystal is a film on the named plane with a free face, and under uniaxial stress a bar along the named direction with free sides, both by linear elasticity. The values hold only for the printed form and its copies under the host's symmetry. Any form on an unlike site or along an unlike bond wasn't strained, though it can lie close in energy and have slopes of the other sign.", "notes": ["All the methods share a supercell and k-point that needn't have the host's symmetry. Where an unpaired electron has nearly equal orbitals to choose from, that can pick one or turn the dipole.", "r²SCAN has no value for the charge 0, since its spin was shared out differently."], "host_crystal": {"space_group": "P4_2/mnm", "a_b_c_Å": {"HSE06": [4.408, 4.408, 2.861], "DD-r²SCAN": [4.369, 4.369, 2.844], "r²SCAN": [4.412, 4.412, 2.87], "HSEsol": [4.372, 4.372, 2.849]}, "volume_per_atom_Å3": {"HSE06": 9.27, "DD-r²SCAN": 9.05, "r²SCAN": 9.31, "HSEsol": 9.08}, "bulk_modulus_GPa": {"HSE06": 244, "DD-r²SCAN": 274, "r²SCAN": 241, "HSEsol": 263}, "elastic_constants_in_HSE06_GPa": {"C11": 330, "C12": 179, "C13": 183, "C33": 603, "C44": 158, "C66": 261}, "band_gap_eV": {"HSE06": 3.85, "DD-r²SCAN": 5.43, "r²SCAN": 2.5, "HSEsol": 4.06}, "gap_under_pressure_meV_per_GPa": {"HSE06": 52.8, "DD-r²SCAN": 52.1, "r²SCAN": 51.4, "HSEsol": 51.9, "G₀W₀": 64.3}, "dipole_to_add_per_unit_charge_for_the_conduction_band_in_HSE06_eV": [11.6, 11.6, 20.1, 0.0, 0.0, 0.0]}, "states": [{"charge": 0, "net_spin_μB": 1, "structure_in_HSE06": {"point_group_within_0.04_Å": "m", "in_words": "One Al has 6 O at 1.82 to 1.97 Å, and lies on a site of Ge, which in the perfect crystal has 6 neighbours at a mean 1.88 Å. The largest moments, in μB, are 0.75 on O.", "nearest_atoms_Å": ["Al 0.00 0.00 0.00", "O -0.82 -0.82 -1.41", "O -0.80 -0.80 1.50", "O 0.90 0.90 -1.38", "O -1.28 1.41 0.07", "O 1.41 -1.28 0.07", "O 0.92 0.92 1.48"]}, "Bader_charges_and_volumes_in_HSE06": "Al +2.60 e and 3.1 Å³; the perfect host's Ge +2.64 e and 5.9 Å³; the perfect host's O -1.32 e and 11.0 Å³", "elastic_dipole_eV": {"HSE06": [1.2, 1.2, 0.6, -0.4, -0.4, 2.2], "DD-r²SCAN": [1.9, 1.9, 1.1, -0.5, -0.5, 3.1], "HSEsol": [1.0, 1.0, 0.3, -0.4, -0.4, 1.6]}, "relaxation_volume_Å3": {"HSE06": 0.7, "DD-r²SCAN": 1.0, "HSEsol": 0.6}, "slopes_of_the_formation_energy": {"meV_per_%_of_biaxial_strain": {"(0 0 1)": {"HSE06": -20, "DD-r²SCAN": -31, "HSEsol": -18}}, "meV_per_%_of_strain_under_uniaxial_stress": {"[1 0 0]": {"HSE06": -6, "DD-r²SCAN": -8, "HSEsol": -5}}}}, {"charge": -1, "net_spin_μB": 0, "structure_in_HSE06": {"point_group_within_0.1_Å": "mmm", "in_words": "One Al has 6 O at 1.88 to 1.93 Å, and lies on a site of Ge, which in the perfect crystal has 6 neighbours at a mean 1.88 Å.", "nearest_atoms_Å": ["Al 0.00 0.00 0.00", "O -0.86 -0.86 1.44", "O 0.86 0.86 1.44", "O -0.86 -0.86 -1.44", "O 0.86 0.86 -1.44", "O -1.36 1.36 0.00", "O 1.36 -1.36 0.00"]}, "Bader_charges_and_volumes_in_HSE06": "Al +2.60 e and 3.1 Å³", "elastic_dipole_eV": {"HSE06": [0.0, 0.0, -0.7, 0.0, 0.0, -2.1], "DD-r²SCAN": [0.3, 0.3, -0.7, 0.0, 0.0, -2.1], "r²SCAN": [-0.1, -0.1, -0.9, 0.0, 0.0, -2.1], "HSEsol": [0.2, 0.2, -0.8, 0.0, 0.0, -2.1]}, "relaxation_volume_Å3": {"HSE06": -0.1, "DD-r²SCAN": 0.1, "r²SCAN": -0.1, "HSEsol": 0.0}, "relaxation_volume_with_the_Fermi_level_at_the_conduction_band_Å3": {"HSE06": -8.5, "DD-r²SCAN": -8.3, "r²SCAN": -8.4, "HSEsol": -8.3}, "slopes_of_the_formation_energy": {"meV_per_%_of_biaxial_strain": {"(0 0 1)": {"HSE06": -4, "DD-r²SCAN": -11, "r²SCAN": -3, "HSEsol": -8}}, "meV_per_%_of_strain_under_uniaxial_stress": {"[1 0 0]": {"HSE06": -1, "DD-r²SCAN": -3, "r²SCAN": -1, "HSEsol": -2}}}}], "levels": [{"transition": "(0/-1)", "above_the_valence_band_eV": {"HSE06": 0.24, "DD-r²SCAN": 0.87, "HSEsol": 0.16}, "growth_of_its_distance_from_the_valence_band_meV_per_GPa": {"HSE06": -5, "DD-r²SCAN": -6, "HSEsol": -3}, "growth_of_its_distance_from_the_conduction_band_meV_per_GPa": {"HSE06": 58, "DD-r²SCAN": 58, "HSEsol": 55}}], "agreement_of_the_methods": "Each of the defect's volumes and slopes has 3 to 4 methods. Of the 7 that aren't close to zero, they agree on every sign, and their range is a median 40% of the largest size. They agree on the order of the charges' volumes.", "series_in_HSE06": {"hydrostatic_pressure": {"volume_change_%": [-1.5, 0.0, 1.5], "pressure_GPa": [3.84, 0.0, -3.49], "band_gap_eV": [4.052, 3.854, 3.665], "charge_0": {"change_in_formation_energy_meV": [15, 0, -18], "mean_distance_from_Al_to_its_6_nearest_O_Å": [1.883, 1.894, 1.904]}, "charge_-1": {"change_in_formation_energy_meV": [-1, 0, 0], "mean_distance_from_Al_to_its_6_nearest_O_Å": [1.886, 1.896, 1.907]}, "(0/-1)_above_the_valence_band_eV": [0.226, 0.243, 0.26]}, "biaxial_strain_on_(0 0 1)": {"strain_%": [-2.0, -1.0, 0.0, 1.0, 2.0], "stress_GPa": [-8.97, -4.23, 0.0, 3.73, 6.98], "volume_change_per_unit_strain": 1.39, "band_gap_eV": [4.126, 3.977, 3.854, 3.756, 3.685], "rise_of_the_valence_top_beyond_its_mean_slope_meV": [-15, -4, 0, -4, -15], "charge_0": {"change_in_formation_energy_meV": [38, 20, 0, -21, -45], "mean_distance_from_Al_to_its_6_nearest_O_Å": [1.878, 1.886, 1.894, 1.901, 1.908]}, "charge_-1": {"change_in_formation_energy_meV": [18, 7, 0, -4, -4], "mean_distance_from_Al_to_its_6_nearest_O_Å": [1.88, 1.888, 1.896, 1.904, 1.912]}, "(0/-1)_above_the_valence_band_eV": [0.222, 0.23, 0.243, 0.26, 0.284]}, "uniaxial_stress_along_[1 0 0]": {"strain_%": [-1.0, 0.0, 1.0], "stress_GPa": [-2.19, 0.0, 2.19], "volume_change_per_unit_strain": 0.38, "band_gap_eV": [3.891, 3.854, 3.829], "rise_of_the_valence_top_beyond_its_mean_slope_meV": [-7, 0, -6], "charge_0": {"change_in_formation_energy_meV": [5, 0, -6], "mean_distance_from_Al_to_its_6_nearest_O_Å": [1.892, 1.894, 1.896]}, "charge_-1": {"change_in_formation_energy_meV": [8, 0, 5], "mean_distance_from_Al_to_its_6_nearest_O_Å": [1.894, 1.896, 1.899]}, "(0/-1)_above_the_valence_band_eV": [0.246, 0.243, 0.253]}}, "run_times": ["HSE06 relaxation and search for lower states of the perfect supercell, in the DFT code (144 atoms): 21 s on one H200.", "HSE06 relaxation and search for lower states, in the DFT code (144 atoms): 32 s on one H100.", "HSE06 relaxations and searches for lower states under strain of the perfect supercell, in the DFT code, 2 runs (144 atoms): 35 to 42 s each on one H200.", "HSE06 relaxations and searches for lower states under strain of the perfect supercell, in the DFT code (144 atoms): 75 s on one H100.", "HSE06 relaxations and searches for lower states under strain, in the DFT code (144 atoms): 183 s on one H100.", "HSE06 relaxation and search for lower states, in the DFT code (144 atoms): 23 s on one H200.", "HSE06 relaxations and searches for lower states under strain, in the DFT code (144 atoms): 129 s on one H200.", "DD-r²SCAN relaxation and search for lower states of the perfect supercell, in the DFT code (144 atoms): 28 s on one H200.", "DD-r²SCAN relaxation and search for lower states, in the DFT code, 2 runs (144 atoms): 30 to 35 s each on one H200.", "r²SCAN relaxation and search for lower states of the perfect supercell, in the DFT code (144 atoms): 155 s on 8 vCPUs (Intel Xeon).", "r²SCAN relaxation and search for lower states, in the DFT code, 2 runs (144 atoms): 105 to 239 s each on 8 vCPUs (AMD EPYC).", "HSEsol relaxation and search for lower states of the perfect supercell, in the DFT code (144 atoms): 31 s on one H200.", "HSEsol relaxation and search for lower states, in the DFT code, 2 runs (144 atoms): 35 to 41 s each on one H200."]}